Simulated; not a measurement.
{"material": "I4/mmm Gd₂BiO₂(001) on P6₃/mmc MoS₂(0001)", "family": "metals on semiconductors and insulators", "design": {"substrate": "MoS2", "film": "Gd2BiO2", "fit": 1}, "method": "One abrupt interface between two stoichiometric slabs in vacuum, at 0 K, with the film strained to the substrate. Indices are on the axes of each space group's standard setting. Each crystal was relaxed beforehand in r²SCAN+rVV10 in VASP. The learned potential PET-MAD ranked its faces and endings, and with D3 chose the arrangement, and but for magnetic metals and some other magnets set the film's thinning and inner displacements and each slab's far face, which DFT holds as they are. r²SCAN+rVV10 in our DFT code (PAW, 480 eV, dipole correction) relaxed up to 6 Å on each side of the interface, and the same atoms of each slab alone, for up to three pairs of endings. The values are those of the pair with the highest work of separation less the cost of its two cuts, which is the potential's less what the bare slabs gain in DFT. Band edges are those of the unstrained bulk crystals in HSE06, plus any spin–orbit shift from r²SCAN in VASP, lined up by the atoms' potentials in each slab's middle, and followed to the interface along any field there.", "check_against_measurements": {"summary": "The barriers were compared with published measurements on 249 pairs, whatever face was measured and with a pair's two barriers related by its measured gap, and were 0.45 eV off for electrons and 0.53 for holes (root mean square), with the largest misses on wide gaps. Their differences between two substrates under one metal beat predicting none, though for electrons only narrowly without the gaps of over 5 eV, but those between two metals on one substrate didn't: they were 0.44 eV off against 0.38, though 70% of those measured at 0.2 eV or more had the right sign. The works were compared with those of 62 pairs, mostly from liquid drops on ceramics or glass and then raised by 28% (the median by which the solid metals' calculated surface energies exceed their liquids' measured surface tensions), and were 0.76 J/m² too high on average, most of all on nitrides, SiC and diamond, and their differences were worse than predicting none (1.04 against 0.54 J/m²). The dipole is unchecked. Where two metals' barriers were calculated to differ by 0.65 eV or more, the measured difference was typically a third of that, so a ranking of metals is the calculation's, and may not hold in real contacts. The 25 electron barriers that were calculated at 0.6 eV or less, with 1.5 eV or more for holes, were 0.5 eV too low on average. About a fifth of the library was added after this comparison: most of its magnets, ordered alloys and semimetals, every crystal of over 24 atoms, and those with Pr, Nd or a noble gas. Eleven electron barriers with those metals, seven of them Cr's, were then 0.77 eV off, or 0.43 without Cr on BN, which was 2.2 eV too low. Three more were stopped unfinished.", "properties": {"electron barrier": {"bar": "missed, with an error in a change of substrate of 0.63 eV, against a bar of 0.40 and 1.31 for predicting no change", "least_change_taken_as_resolved": "0.65 eV"}, "hole barrier": {"bar": "missed, with an error in a change of substrate of 0.80 eV, against a bar of 0.40 and 1.71 for predicting no change", "least_change_taken_as_resolved": "0.8 eV"}}, "failed": {"a barrier's change between two metals on one substrate": "an error of 0.44 eV, against a bar of 0.40 and 0.38 for predicting no change", "work of separation": "an error in a change of 1.04 J/m², against a bar of 0.45 and 0.54 for predicting no change"}}, "known_limit": "Against measurements of liquid metals on crystals with a gap, this method's works of separation did worse than predicting no change. They are those of ideal, clean faces, and can be many times the measured ones, above all on diamond, SiC and nitrides. Where our DFT code holds a lanthanide's 4f shell in the core, it uses pslibrary's PAW files with an added f projector. That projector was set by agreement with VASP, so a repeat in VASP isn't wholly independent.", "warnings": ["The 4f electrons of Gd are held in the core, as for a trivalent atom, by pslibrary's PAW files with an added f projector that was set by agreement with VASP.", "Nothing tests how far the two crystals would react in time, or whether this interface could be grown. Other faces, endings or oxygen contents can give very different values."], "substrate": {"formula": "MoS2", "space_group": "P6_3/mmc", "lattice_lengths_A": [3.175, 3.175, 12.402], "face": "(0001)", "cells_in_the_ending": 1, "outer_planes_before_relaxing": "S, Mo at 1.6 Å", "on_the_relaxed_bare_face": "each element's outermost atom lies at a depth of 0.0 Å for S and 1.6 Å for Mo", "hse06_gap_eV": 1.45, "r2scan_rvv10_gap_without_spin_orbit_coupling_eV": 1.01, "spin_orbit_coupling_included": true, "bare_ionisation_energy_eV": 5.73, "bare_electron_affinity_eV": 4.29}, "film": {"formula": "Gd2BiO2", "space_group": "I4/mmm", "lattice_lengths_A": [3.882, 3.882, 13.511], "face": "(001)", "cells_in_the_ending": 1, "outer_planes_before_relaxing": "Gd, O₂ at 1.1 Å, Gd at 2.3 Å", "on_the_relaxed_bare_face": "each element's outermost atom lies at a depth of 0.0 Å for Gd, 1.1 Å for O and 4.4 Å for Bi", "note": "The lattice lengths are the unstrained crystal's, and the bare levels the strained film's.", "bare_work_function_eV": 4.1}, "fit": "3 cells of Gd₂BiO₂(001) on 5 of MoS₂(0001), with [1-10] along [1-100], in 43.6 Å² and 90 atoms; the film is strained by +0.2% and −3.6% in the plane and +1.1% along its normal", "values": {"electron_barrier_eV": 0.62, "hole_barrier_eV": 0.82, "work_of_separation_J_per_m2": 1.84, "shortest_distance_across_A": 2.78, "interface_dipole_eV": -0.81}, "standard_errors": {}, "definitions": {"electron_barrier_eV": "The substrate's conduction edge less the Fermi level.", "hole_barrier_eV": "The Fermi level less the substrate's valence edge.", "work_of_separation_J_per_m2": "The energy to part the interface into two relaxed slabs, with the film still strained.", "shortest_distance_across_A": "The shortest distance between an atom of the substrate and one of the film.", "interface_dipole_eV": "How far joining raises the film's levels against the substrate's, from where a common vacuum level puts them."}, "search": ["the learned potential PET-MAD, with D3's dispersion, relaxed 32 placings of 2 pairs of endings, and has a work of separation of 2.27 J/m² for this one", "MoS₂ ends, before relaxing and in one cell of its face, in S, Mo at 1.6 Å", "Gd₂BiO₂ ends, before relaxing and in one cell of its face, in Gd, O₂ at 1.1 Å, Gd at 2.3 Å", "the potential has no spin, and was given Y in place of Gd"], "other_endings": [], "bonding": "shortest distance across 2.78 Å (Gd–S, the film's atom first); contacts within 1.17 times their covalent radii and 0.7 Å of both atoms' shortest: Gd–S 20.6 per nm² at 2.78–3.42 Å", "structure": {"cell_A": [[0.0, 5.499, 0.0], [-7.937, -2.749, 0.0], [0.0, 0.0, 50.4]], "symbols": "S Mo S S Mo S S Mo S S Mo S S Mo S S Mo S S Mo S S Mo S S Mo S S Mo S S Mo S S Mo S S Mo S S Mo S S Mo S S Mo S S Mo S S Mo S S Mo S S Mo S Bi Gd O O Gd Bi Gd O O Gd Bi Gd O O Gd Bi Gd O O Gd Bi Gd O O Gd Bi Gd O O Gd", "substrate_atoms": 60, "positions_from_the_learned_potential_A": [[-4.76, 0.92, 7.59], [-6.35, 1.83, 9.14], [-4.76, 0.92, 10.7], [-6.35, 1.83, 13.75], [-4.76, 0.92, 15.3], [-6.35, 1.83, 16.86], [-4.76, 0.92, 19.95], [-6.35, 1.83, 21.5], [-4.76, 0.92, 23.06], [-6.36, 1.83, 26.03], [-4.77, 0.91, 27.58], [-6.35, 1.78, 29.19], [-1.59, 0.92, 7.59], [-3.18, 1.83, 9.14], [-1.59, 0.92, 10.7], [-3.17, 1.83, 13.75], [-1.59, 0.92, 15.3], [-3.17, 1.83, 16.86], [-1.59, 0.92, 19.95], [-3.17, 1.83, 21.5], [-1.59, 0.92, 23.06], [-3.17, 1.83, 26.01], [-1.57, 0.91, 27.58], [-3.17, 1.87, 29.1], [-3.18, 3.67, 7.59], [-4.76, -0.92, 9.14], [-3.18, 3.67, 10.7], [-4.76, -0.92, 13.75], [-3.17, 3.67, 15.3], [-4.76, -0.92, 16.86], [-3.17, 3.67, 19.95], [-4.76, -0.92, 21.5], [-3.17, 3.67, 23.06], [-4.77, -0.92, 26.01], [-3.17, 3.69, 27.57], [-4.72, -0.89, 29.18], [-6.35, -1.83, 7.59], [-0.0, 1.83, 9.14], [-6.35, -1.83, 10.7], [-0.0, 1.83, 13.75], [-6.35, -1.83, 15.3], [-0.0, 1.83, 16.86], [-6.35, -1.83, 19.95], [-0.0, 1.83, 21.5], [-6.35, -1.83, 23.06], [-7.92, -0.92, 26.03], [-6.33, -1.85, 27.61], [-7.93, -0.97, 29.18], [-0.0, 3.67, 7.59], [-1.59, 4.58, 9.14], [-0.0, 3.67, 10.7], [-1.59, 4.58, 13.75], [-0.0, 3.67, 15.3], [-1.59, 4.58, 16.86], [-0.0, 3.67, 19.95], [-1.59, 4.58, 21.5], [-0.0, 3.67, 23.06], [-1.57, 4.58, 26.01], [-0.01, 3.66, 27.61], [-1.62, 4.6, 29.18], [-3.16, 3.3, 42.81], [-3.16, 0.54, 40.35], [-1.83, 1.92, 39.21], [-4.48, 1.92, 39.21], [-3.16, 3.3, 38.11], [-3.15, 0.55, 35.88], [-3.15, 3.27, 33.72], [-4.48, 1.91, 32.51], [-1.82, 1.91, 32.5], [-3.15, 0.49, 31.52], [-0.51, 0.55, 42.81], [-0.51, 3.29, 40.35], [-7.12, 1.92, 39.21], [-1.83, 4.67, 39.21], [-0.51, 0.55, 38.11], [-0.51, 3.3, 35.88], [-0.51, 0.57, 33.73], [-1.83, 4.66, 32.59], [-7.13, 1.95, 32.55], [-0.49, 3.33, 31.49], [-5.8, 0.55, 42.81], [-5.8, 3.29, 40.35], [-4.48, -0.83, 39.21], [-7.12, -0.83, 39.21], [-5.8, 0.55, 38.11], [-5.8, 3.3, 35.88], [-5.8, 0.57, 33.73], [-7.11, -0.8, 32.55], [-4.47, -0.84, 32.59], [-5.81, 3.32, 31.49]], "relaxed_positions_A": [[-4.76, 0.92, 7.59], [-6.35, 1.83, 9.14], [-4.76, 0.92, 10.7], [-6.35, 1.83, 13.75], [-4.76, 0.92, 15.3], [-6.35, 1.83, 16.86], [-4.76, 0.92, 19.95], [-6.35, 1.83, 21.5], [-4.76, 0.92, 23.06], [-6.37, 1.83, 26.15], [-4.68, 1.03, 27.67], [-6.36, 1.79, 29.3], [-1.59, 0.92, 7.59], [-3.18, 1.83, 9.14], [-1.59, 0.92, 10.7], [-3.17, 1.83, 13.75], [-1.59, 0.92, 15.3], [-3.17, 1.83, 16.86], [-1.59, 0.92, 19.95], [-3.17, 1.83, 21.5], [-1.59, 0.92, 23.06], [-3.17, 1.86, 26.02], [-1.66, 1.02, 27.68], [-3.17, 1.94, 29.34], [-3.18, 3.67, 7.59], [-4.76, -0.92, 9.14], [-3.18, 3.67, 10.7], [-4.76, -0.92, 13.75], [-3.17, 3.67, 15.3], [-4.76, -0.92, 16.86], [-3.17, 3.67, 19.95], [-4.76, -0.92, 21.5], [-3.17, 3.67, 23.06], [-4.77, -0.87, 26.16], [-3.18, 3.59, 27.65], [-4.72, -0.86, 29.28], [-6.35, -1.83, 7.59], [-0.0, 1.83, 9.14], [-6.35, -1.83, 10.7], [0.0, 1.83, 13.75], [-6.35, -1.83, 15.3], [0.0, 1.83, 16.86], [-6.35, -1.83, 19.95], [0.0, 1.83, 21.5], [-6.35, -1.83, 23.06], [-7.92, -0.91, 26.15], [-6.34, -1.86, 27.71], [-7.93, -0.95, 29.29], [-0.0, 3.67, 7.59], [-1.59, 4.58, 9.14], [-0.0, 3.67, 10.7], [-1.59, 4.58, 13.75], [0.0, 3.67, 15.3], [-1.59, 4.58, 16.86], [0.0, 3.67, 19.95], [-1.59, 4.58, 21.5], [0.0, 3.67, 23.06], [-1.59, 4.62, 26.15], [-0.02, 3.66, 27.71], [-1.64, 4.63, 29.29], [-3.16, 3.28, 43.07], [-3.16, 0.52, 40.61], [-1.84, 1.9, 39.47], [-4.48, 1.9, 39.47], [-3.16, 3.27, 38.37], [-3.16, 0.52, 36.14], [-3.16, 3.24, 33.99], [-4.49, 1.89, 32.73], [-1.83, 1.89, 32.73], [-3.16, 0.47, 31.69], [-0.52, 0.53, 43.07], [-0.52, 3.27, 40.61], [-7.13, 1.9, 39.47], [-1.84, 4.65, 39.47], [-0.52, 0.52, 38.37], [-0.51, 3.27, 36.14], [-0.51, 0.54, 33.99], [-1.83, 4.63, 32.8], [-7.13, 1.92, 32.76], [-0.51, 3.3, 31.66], [-5.81, 0.53, 43.07], [-5.81, 3.27, 40.61], [-4.48, -0.85, 39.47], [-7.13, -0.85, 39.47], [-5.81, 0.52, 38.37], [-5.81, 3.27, 36.14], [-5.81, 0.54, 33.99], [-7.12, -0.82, 32.75], [-4.48, -0.87, 32.8], [-5.81, 3.3, 31.66]], "largest_force_eV_per_A": 0.071}, "run_times": ["structure search with the learned potential PET-MAD and D3 (90 atoms): 106 s on 16 vCPUs (Intel Xeon).", "r²SCAN+rVV10 potentials and edges of a bulk crystal in our DFT code (6 atoms): 5 s on 16 vCPUs (Intel Xeon).", "HSE06 band edges of a bulk crystal in our DFT code (6 atoms): 6 s on 16 vCPUs (AMD EPYC).", "r²SCAN+rVV10 relaxation of a slab in our DFT code, 2 runs (30 to 90 atoms): 78 to 2,043 s each on 16 vCPUs (Intel Xeon).", "r²SCAN+rVV10 single point of a slab in our DFT code, 2 runs (30 to 90 atoms): 72 to 687 s each on 16 vCPUs (Intel Xeon).", "r²SCAN+rVV10 relaxation of a slab in our DFT code (60 atoms): 49 s on 16 vCPUs (AMD EPYC).", "r²SCAN+rVV10 single point of a slab in our DFT code (60 atoms): 49 s on 16 vCPUs (Intel Xeon)."]}